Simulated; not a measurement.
{"formula": "Gd4Hf3O12", "space_group": "P-1", "property": "refractive index and optical absorption", "method": {"name": "r²SCAN by independent particles, moved to HSE06's gap, without excitons, local fields, phonons or spin–orbit coupling", "program": "dft", "known_error": "We have no test on magnets, and in our tests on 54 other crystals with direct gaps over 1.2 eV, it missed the refractive index measured below the gap by 3% on average."}, "notes": ["In a magnet one shift for all transitions is crude, and those within an ion's own shell, which colour many such crystals, are missing. r²SCAN misplaces the f levels of Gd, so the transitions from or to them are unreliable.", "The remaining notes are on the crystal's structure and ground state.", "The gap in r²SCAN is typically 20 to 30% too narrow, by our tests.", "r²SCAN can choose the wrong magnetic order, or give one to a crystal that really has none."], "caution": "The crystal's structure or ground state is in some doubt; see the notes after the results.", "values": {"refractive_index_at_long_wavelengths": 2.01, "electronic_permittivity": 4.03, "refractive_index_at_589_nm": 2.04, "refractive_index_at_589_nm_by_polarisation": {"at 51° from b": 2.02, "at 36° from a": 2.05, "at 42° from b": 2.05}, "birefringence_at_long_wavelengths": 0.031, "birefringence_at_589_nm": 0.033, "abbe_number": 46, "onset_of_direct_absorption_at_1_per_μm_eV": 5.92, "onset_above_band_gap_eV": 0.11, "onset_of_direct_absorption_at_10_per_μm_eV": 6.36, "direct_absorption_at_589_nm_per_μm": 0, "efficiency_of_an_ideal_solar_cell_0.5_μm_thick_by_direct_absorption_percent": 0.0}, "structure": {"cell": {"a": 6.396, "b": 6.508, "c": 12.81, "alpha": 99.17, "beta": 99.05, "gamma": 99.33}, "sites": [["Gd", "2i", 0.1164, 0.1319, 0.4005], ["Gd", "2i", 0.1909, 0.3876, 0.6822], ["Gd", "2i", 0.2071, 0.3903, 0.1811], ["Gd", "2i", 0.3561, 0.6975, 0.9493], ["Hf", "2i", 0.107, 0.1411, 0.9046], ["Hf", "2i", 0.3523, 0.669, 0.4485], ["Hf", "2i", 0.4898, 0.9923, 0.7463], ["O", "2i", 0.0612, 0.8363, 0.9618], ["O", "2i", 0.0661, 0.4095, 0.8435], ["O", "2i", 0.0943, 0.817, 0.4622], ["O", "2i", 0.0987, 0.4374, 0.3442], ["O", "2i", 0.1794, 0.0536, 0.7197], ["O", "2i", 0.1885, 0.0293, 0.2036], ["O", "2i", 0.3118, 0.3964, 0.0249], ["O", "2i", 0.3311, 0.4222, 0.533], ["O", "2i", 0.4197, 0.0736, 0.9034], ["O", "2i", 0.4294, 0.7059, 0.2974], ["O", "2i", 0.4275, 0.6852, 0.7784], ["O", "2i", 0.4832, 0.1213, 0.4099]], "relaxed_in": "r²SCAN", "starting_structure": "a guess, made by putting other elements into another crystal's structure, and relaxing or resizing it with learned potentials"}, "ground_state": {"method": "r²SCAN", "program": "dft", "energy_above_hull_meV_per_atom": 15, "magnetic_order": "antiferromagnetic", "kind_of_order_is_decided_in_this_method": false}, "notes_on_the_results": {"notes": ["Every transition is moved up by 1.22 eV, which makes the least direct gap 5.87 eV, as in HSE06. The band gap in HSE06 is 5.81 eV, and without phonons nothing is absorbed between the two.", "The transition across r²SCAN's least direct gap, at Γ, is weak: its Kane energy 2|p|²/m is 0.47 eV, as a mean over polarisations. That is summed over the 2 transitions within about 0.03 eV of the lowest. The first transition at that point whose mean Kane energy is 1 eV or more lies 1.11 eV higher.", "Some polarisation reaches 1 per μm at 5.90 eV, and at 5.99 eV all of them do, a spread of 0.09 eV. The first polarisation lies at 27° from a and the last at 28° from b, 86° apart.", "Up to 13 eV, the mean ε₂, smoothed by 0.1 eV, has a peak of 5.7 at 10.5 eV.", "The onsets share the error of HSE06's gap. In our tests on crystals other than halides to which it gave 4 to 6 eV, HSE06 missed 14 measured band gaps by 0.4 eV on average, nearly always too narrow, and 28 edges of absorption by as much, either way.", "The remaining notes are on the crystal's structure and ground state.", "The crystal lies 15 meV per atom above another structure of this formula, one built by analogy with a form of Y₄Zr₃O₁₂, in space group P-1 too but with its atoms arranged differently.", "The magnetic order is undecided, since the lowest states are too close to rank with confidence."]}, "run_times": {"this_property": ["HSE06 single point with band energies (38 atoms, 12 k-points, bands at 8 k-points, spin-polarised): 2.4 min on 32 vCPUs (AMD EPYC).", "r²SCAN single point with independent-particle optics (38 atoms, 100 k-points, 50-point k-mesh for the optics, 459 bands, k·p interpolation between the k-points, spin-polarised): 5.3 min on 16 vCPUs (AMD EPYC).", "r²SCAN single point with independent-particle optics (38 atoms, 100 k-points, 1 k-point for the optics, 196 empty bands, spin-polarised): 9.9 min on 16 vCPUs (AMD EPYC).", "Together these used 5.3 vCPU-hours."]}}